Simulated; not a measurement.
{"series": "Adsorption of Hf(NEtMe)4 on β-Ga₂O₃(010)", "what_changes": "how the surface is ended", "about": "These values are gathered from the members' own records, and the series may have further members that aren't given here. A pair of members is compared in the methods that have both. The methods disagree on it if two put it in opposite orders, each by more than any stated margin, and it's otherwise too close to tell if one is within that margin. Signs are counted likewise. A percentage is null where the mean size is within the margin. Agreement between methods doesn't show that they're right.", "quantities": [{"quantity": "adsorption energy, in eV", "methods_and_checks": ["Plane-wave PAW DFT, with one adsorbate in a periodic slab's cell. A learned potential proposed the poses, r²SCAN+rVV10 relaxed the best, and the other functionals took its lowest structure, which they relaxed again on metals and left as it was elsewhere, so another form may be lower in them. Each value is for the lowest structure found in which the adsorbate stays whole, counted from the clean slab and the free adsorbate, and is negative for binding. A member that reacted in every start, or in effect in its lowest structure, is missing. Reactions weren't searched for and no barrier was calculated, so a member with no remark on a lower product may be only metastable too. Members can also differ in their cell, as each one's coverage shows, and unlike surfaces in their slab's thickness and in how fully they're ended."], "members": [{"member": "bare β-Ga₂O₃(010)", "note": "0.5 per nm²; Hf bonded to the surface's O at 2.05 Å, with 1 Hf–N bond much stretched, with 1 Ga–O bond of the slab opened; counted from a metastable form of the clean slab; its class is unchecked against measurements; its own record has a doubt", "r²SCAN+rVV10": -5.72, "rev-vdW-DF2": -4.78, "RPBE-D3": -4.4, "HSE06-D3": -5.66, "ωB97M-V": -6.01}, {"member": "fluorinated β-Ga₂O₃(010), with 2.9 terminal F and 8.7 bridging F per nm²", "note": "0.5 per nm²; Hf bonded to the surface's F at 2.18 Å, with 1 Ga–F bond of the slab opened; counted from a metastable form of the clean slab; its class is unchecked against measurements", "r²SCAN+rVV10": -3.84, "rev-vdW-DF2": -3.16, "RPBE-D3": -2.89, "HSE06-D3": -3.65, "ωB97M-V": -3.87}, {"member": "hydroxylated β-Ga₂O₃(010), with 5.8 terminal OH and 5.8 bridging OH per nm²", "note": "0.5 per nm²; Hf bonded to the surface's O at 2.42 Å, hydrogen-bonded; counted from a metastable form of the clean slab; the search also met a lower product of a reaction, at -3.09 eV in r²SCAN+rVV10; its class is unchecked against measurements", "r²SCAN+rVV10": -1.61, "rev-vdW-DF2": -1.31, "RPBE-D3": -1.39, "HSE06-D3": -1.56, "ωB97M-V": -1.62}], "agreement": {"margin": 0.05, "all methods": {"on_each_member's_sign": {"agree": 3, "disagree": 0}, "on_each_pair's_order": {"agree": 3, "disagree": 0}}, "rev-vdW-DF2 against r²SCAN+rVV10": {"on_each_member's_sign": {"agree": 3, "disagree": 0}, "on_each_pair's_order": {"agree": 3, "disagree": 0}, "mean_difference": 0.64, "mean_absolute_difference_as_percent_of_the_mean_size": 17.2, "mean_absolute_difference_in_changes_between_members_as_percent_of_their_mean_size": 15.6}, "RPBE-D3 against r²SCAN+rVV10": {"on_each_member's_sign": {"agree": 3, "disagree": 0}, "on_each_pair's_order": {"agree": 3, "disagree": 0}, "mean_difference": 0.83, "mean_absolute_difference_as_percent_of_the_mean_size": 22.3, "mean_absolute_difference_in_changes_between_members_as_percent_of_their_mean_size": 26.8}, "HSE06-D3 against r²SCAN+rVV10": {"on_each_member's_sign": {"agree": 3, "disagree": 0}, "on_each_pair's_order": {"agree": 3, "disagree": 0}, "mean_difference": 0.1, "mean_absolute_difference_as_percent_of_the_mean_size": 2.7, "mean_absolute_difference_in_changes_between_members_as_percent_of_their_mean_size": 3.4}, "ωB97M-V against r²SCAN+rVV10": {"on_each_member's_sign": {"agree": 3, "disagree": 0}, "on_each_pair's_order": {"agree": 3, "disagree": 0}, "mean_difference": -0.11, "mean_absolute_difference_as_percent_of_the_mean_size": 3.0, "mean_absolute_difference_in_changes_between_members_as_percent_of_their_mean_size": 6.8}}}]}